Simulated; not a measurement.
{"formula": "CaZn2(AsO4)2", "space_group": "P-1", "property": "Bader charges", "method": {"name": "r²SCAN, with Bader's analysis of the density", "program": "our DFT code", "known_error": "In our tests on over 100 crystals, our DFT code's and VASP's mean charges of an element differed by 0.01 e in the median, and by about 0.3 e at most, in perchlorates, where our DFT code's match a calculation with all the electrons."}, "notes": ["A Bader charge is not an oxidation state: in a salt it's usually smaller, and in an alloy it also counts how the atoms share the space.", "Our own script averages the atoms' charges, and gives any maximum of the density on a bond between two like atoms of a non-metal or metalloid to those atoms.", "The remaining notes are on the crystal's structure and ground state.", "The gap in r²SCAN is typically 20 to 30% too narrow, by our tests."], "structure": {"cell": {"a": 5.171, "b": 8.49, "c": 9.09, "alpha": 112.83, "beta": 101.92, "gamma": 95.42}, "sites": [["Ca", "2i", 0.2285, 0.2291, 0.0621], ["Zn", "2i", 0.1677, 0.4208, 0.7212], ["Zn", "2i", 0.3669, 0.1111, 0.4214], ["As", "2i", 0.1173, 0.7789, 0.6889], ["As", "2i", 0.313, 0.7061, 0.1679], ["O", "2i", 0.021, 0.4007, 0.2965], ["O", "2i", 0.0315, 0.9468, 0.8313], ["O", "2i", 0.0263, 0.3357, 0.8661], ["O", "2i", 0.0678, 0.2237, 0.4934], ["O", "2i", 0.3809, 0.7667, 0.025], ["O", "2i", 0.4353, 0.8747, 0.359], ["O", "2i", 0.4463, 0.5388, 0.1886], ["O", "2i", 0.4471, 0.7851, 0.697]], "relaxed_in": "r²SCAN", "starting_structure": "a guess, made by putting other elements into another crystal's structure, and relaxing or resizing it with learned potentials"}, "values": {"mean_charges_e": {"Ca": 1.68, "Zn": 1.38, "As": 2.82, "O": -1.26}, "mean_basin_volumes_Å3": {"Ca": 12.2, "Zn": 10.8, "As": 7.6, "O": 15.8}}, "ground_state": {"method": "r²SCAN", "program": "our DFT code", "energy_above_hull_meV_per_atom": 0, "magnetic_order": "none"}, "run_times": {"this_property": ["Our DFT code, r²SCAN single point with Bader charges (26 atoms, 112 k-points): 26 s on 16 vCPUs (AMD EPYC)."]}}